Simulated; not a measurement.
{"series": "Wet etching by H₂O₂ with HCl, as an oxidant, with 3 further water molecules: Si–H, with H or SiH₃ on the centre", "what_changes": "the number of SiH₃ groups on the centre", "about": "These values are gathered from the members' own records, and the series may have further members that aren't given here. A pair of members is compared in the methods that have both. The methods disagree on it if two put it in opposite orders, each by more than any stated margin, and it's otherwise too close to tell if one is within that margin. Signs are counted likewise. A percentage is null where the mean size is within the margin. Agreement between methods doesn't show that they're right.", "quantities": [{"quantity": "the free-energy barrier at 25 °C, in kJ/mol, as the largest rise from the separate reactants, their complex or an intermediate", "methods_and_checks": ["Each cluster is a free molecule, whose name gives the bond that breaks after a dash, or as atoms 1 and 2 of its SMILES, and one step's rate isn't a film's etch rate. The functionals' values are def2-TZVPD single points by PySCF 2.15.1, in SMD water unless another continuum is named, on B3LYP-D4's structures, which a learned potential proposed, and with B3LYP-D4's vibrations. Any CCSD(T) is Psi4 1.11's DLPNO, with MP2's correction to the basis limit and ωB97M-V's solvation. The separate reactants are the cluster alone, and the etchant with its waters, each at 1 mol/L but for water, which is pure. Every method's barrier is along the path whose top is the lowest found by ωB97M-V, though it may start from a minimum beside that path, and every method's highest free energy is on that same path, which needn't be the lowest by the other methods. These calculations missed their check against measurements. ωB97M-V's barriers are 13 kJ/mol (17%) off on average for molecules in water, and order 49 of 53 clearly different pairs rightly, but its differences are about as far off as the measured ones are large. Against films' etch rates it's 27 kJ/mol (30%) off for Si, Ge and their compounds, and 44 (54%) too low for metals' oxides. It orders only 24 of 35 clear pairs of films rightly, and wrongly makes nitride faster than silica in dilute HF, and Ge slower than Si in H₂O₂.", "In our oxidations by peroxides, ωB97M-V is on average 14 kJ/mol (about 12% of the barrier) above CCSD(T) at 100 highest saddles whose O–O is over 1.7 Å, by up to 49, but on average level with it at 292 shorter ones. So a barrier with a long O–O is probably too high, and its choice between two mechanisms with unlike O–O lengths is unreliable.", "The products' complex is the lowest oxidised form that was found, which may lie further steps beyond the last saddle.", "The etchant's parts start together, and the cost of bringing them together from a dilute bath is left out."], "members": [{"member": "SiH₃–H", "note": "Oxidation in one step. Its zero leaves out the coming together of Cl⁻, H₃O⁺ and H₂O₂ from a dilute bath, whose free energy is +42 kJ/mol by ωB97M-V at 1 mol/L, from three waters round each. Its record lists a doubt.", "ωB97M-V": 147.7, "PBE0-D3(BJ)": 134.9, "LC-ωPBE-D3(BJ)": 166.2, "CCSD(T)": 145.8, "ωB97M-V in C-PCM": 151.6}, {"member": "SiH₂(SiH₃)–H", "note": "Oxidation in one step. Its zero leaves out the coming together of Cl⁻, H₃O⁺ and H₂O₂ from a dilute bath, whose free energy is +42 kJ/mol by ωB97M-V at 1 mol/L, from three waters round each.", "ωB97M-V": 145.0, "PBE0-D3(BJ)": 121.4, "r²SCAN-D4": 88.5, "LC-ωPBE-D3(BJ)": 166.5, "CCSD(T)": 131.4, "ωB97M-V in C-PCM": 143.4}, {"member": "SiH(SiH₃)₂–H", "note": "Oxidation in one step. Its zero leaves out the coming together of Cl⁻, H₃O⁺ and H₂O₂ from a dilute bath, whose free energy is +42 kJ/mol by ωB97M-V at 1 mol/L, from three waters round each.", "ωB97M-V": 140.3, "PBE0-D3(BJ)": 118.5, "r²SCAN-D4": 86.3, "LC-ωPBE-D3(BJ)": 161.5, "CCSD(T)": 127.6, "ωB97M-V in C-PCM": 139.6}, {"member": "Si(SiH₃)₃–H", "note": "Oxidation in one step. Its zero leaves out the coming together of Cl⁻, H₃O⁺ and H₂O₂ from a dilute bath, whose free energy is +42 kJ/mol by ωB97M-V at 1 mol/L, from three waters round each.", "ωB97M-V": 139.1, "PBE0-D3(BJ)": 117.2, "r²SCAN-D4": 85.1, "LC-ωPBE-D3(BJ)": 159.7, "ωB97M-V in C-PCM": 138.7}]}, {"quantity": "the path's highest free energy above the separate reactants at 25 °C, in kJ/mol", "methods_and_checks": ["Each cluster is a free molecule, whose name gives the bond that breaks after a dash, or as atoms 1 and 2 of its SMILES, and one step's rate isn't a film's etch rate. The functionals' values are def2-TZVPD single points by PySCF 2.15.1, in SMD water unless another continuum is named, on B3LYP-D4's structures, which a learned potential proposed, and with B3LYP-D4's vibrations. Any CCSD(T) is Psi4 1.11's DLPNO, with MP2's correction to the basis limit and ωB97M-V's solvation. The separate reactants are the cluster alone, and the etchant with its waters, each at 1 mol/L but for water, which is pure. Every method's barrier is along the path whose top is the lowest found by ωB97M-V, though it may start from a minimum beside that path, and every method's highest free energy is on that same path, which needn't be the lowest by the other methods. These calculations missed their check against measurements. ωB97M-V's barriers are 13 kJ/mol (17%) off on average for molecules in water, and order 49 of 53 clearly different pairs rightly, but its differences are about as far off as the measured ones are large. Against films' etch rates it's 27 kJ/mol (30%) off for Si, Ge and their compounds, and 44 (54%) too low for metals' oxides. It orders only 24 of 35 clear pairs of films rightly, and wrongly makes nitride faster than silica in dilute HF, and Ge slower than Si in H₂O₂.", "In our oxidations by peroxides, ωB97M-V is on average 14 kJ/mol (about 12% of the barrier) above CCSD(T) at 100 highest saddles whose O–O is over 1.7 Å, by up to 49, but on average level with it at 292 shorter ones. So a barrier with a long O–O is probably too high, and its choice between two mechanisms with unlike O–O lengths is unreliable.", "The products' complex is the lowest oxidised form that was found, which may lie further steps beyond the last saddle.", "The etchant's parts start together, and the cost of bringing them together from a dilute bath is left out."], "members": [{"member": "SiH₃–H", "ωB97M-V": 147.7, "PBE0-D3(BJ)": 134.9, "LC-ωPBE-D3(BJ)": 166.2, "CCSD(T)": 145.8, "ωB97M-V in C-PCM": 151.6}, {"member": "SiH₂(SiH₃)–H", "ωB97M-V": 145.0, "PBE0-D3(BJ)": 121.4, "r²SCAN-D4": 88.5, "LC-ωPBE-D3(BJ)": 166.5, "CCSD(T)": 131.4, "ωB97M-V in C-PCM": 143.4}, {"member": "SiH(SiH₃)₂–H", "ωB97M-V": 140.3, "PBE0-D3(BJ)": 118.5, "r²SCAN-D4": 86.3, "LC-ωPBE-D3(BJ)": 161.5, "CCSD(T)": 127.6, "ωB97M-V in C-PCM": 139.6}, {"member": "Si(SiH₃)₃–H", "ωB97M-V": 139.1, "PBE0-D3(BJ)": 117.2, "r²SCAN-D4": 85.1, "LC-ωPBE-D3(BJ)": 159.7, "ωB97M-V in C-PCM": 138.7}]}]}